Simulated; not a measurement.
{"formula": "CaAlSiN3", "space_group": "P2_1", "property": "Bader charges", "method": {"name": "r²SCAN, with Bader's analysis of the density", "program": "our DFT code", "known_error": "In our tests on over 100 crystals, our DFT code's and VASP's mean charges of an element differed by 0.01 e in the median, and by about 0.3 e at most, in perchlorates, where our DFT code's match a calculation with all the electrons."}, "notes": ["Sites are numbered by element in the order of the structure's list, and are given only where an element's atoms differ by 0.05 e or more.", "A Bader charge is not an oxidation state: in a salt it's usually smaller, and in an alloy it also counts how the atoms share the space.", "Our own script averages the atoms' charges, and gives any maximum of the density on a bond between two like atoms of a non-metal or metalloid to those atoms.", "The remaining notes are on the crystal's structure and ground state.", "The gap in r²SCAN is typically 20 to 30% too narrow, by our tests."], "structure": {"cell": {"a": 5.648, "b": 5.043, "c": 5.662, "beta": 119.6}, "sites": [["Ca", "2a", 0.1905, 0, 0.0059], ["Al", "2a", 0.1683, 0.4686, 0.6528], ["Si", "2a", 0.4833, 0.9722, 0.6499], ["N", "2a", 0.1739, 0.1059, 0.5836], ["N", "2a", 0.2604, 0.5061, 0.0166], ["N", "2a", 0.4213, 0.6305, 0.5672]], "relaxed_in": "r²SCAN", "starting_structure": "a guess, made by putting other elements into another crystal's structure, and relaxing or resizing it with learned potentials"}, "values": {"mean_charges_e": {"Ca": 1.5, "Al": 2.49, "Si": 3.16, "N": -2.39}, "charges_of_unlike_sites_e": {"N1": -2.41, "N2": -2.33, "N3": -2.41}, "mean_basin_volumes_Å3": {"Ca": 12.2, "Al": 3.8, "Si": 3.2, "N": 17.0}}, "ground_state": {"method": "r²SCAN", "program": "our DFT code", "energy_above_hull_meV_per_atom": 0, "magnetic_order": "none"}, "run_times": {"this_property": ["Our DFT code, r²SCAN single point with Bader charges (12 atoms, 256 k-points): 31 s on 4 vCPUs (AMD EPYC)."]}}